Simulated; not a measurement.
{"property": "segregation of a dopant, solute or vacancy to a planar fault", "host": "IrAl", "host_structure": "B2", "fault": "antiphase boundary on (1 1 0), with a shift of 1/2[1 -1 1]", "guest": "Ge on a site of Ir", "series": ["Guests on sites of Ir at the antiphase boundary on (1 1 0), with a shift of 1/2[1 -1 1] in B2 IrAl"], "definition": "A segregation energy is that of the cell with the guest at a site, less that with it at the reference, 11.7 Å from the fault's middle. A negative one means that the fault binds the guest. As the clean fault relaxed, its two sides moved 0.7 Å sideways from the ideal structure's.", "method": "r²SCAN, with plane waves and PAW, in a fixed periodic cell of 132 sites, in which the faults lie 23 Å apart and the guest 8.5 Å from its images. The learned potential PET-MAD, which knows no charge, relaxed 15 starts, with the guest or its neighbours pushed off each site. r²SCAN relaxed every atom, from each ideal site, keeping each start's symmetry. The plane waves faded out smoothly about a cutoff of 570 eV, with Gaussian smearing of 0.2 eV, and energies are taken to zero width. It was relaxed on 3×3×1 k-points, and its energy is on 9×8×2. The DFT code's search for lower electronic states ran on each final structure, on the coarser mesh, and included magnetic ones. PBEsol and RPBE repeated the main sites as single points on r²SCAN's structures, at 330 and 330 eV. The structures were scaled by 0.999 for PBEsol and 1.013 for RPBE, which brings the pure host to that functional's own volume. There is no spin–orbit coupling, and no vibration or temperature. Neighbours are listed out to 3.16 Å, or to 1.22 times the nearest one's distance if that is more.", "known_errors": "These segregation energies haven't been checked against measurements. Wider or longer cells, or denser k-meshes, moved the energies of ten substitutional solutes in nonmagnetic elemental metals by 0.005 eV (5%) on average, and at most by 0.02. Larger cells weren't tried in compounds. A search with three times the starts and no symmetry changed one of 13 cases drawn at random, none of them an interstitial, by over 0.01 eV. That was Ni in TiN, by 0.06, which can leave its site in several directions. A metal's expansion is an estimate, corrected by the finer mesh's stress and a guessed stiffness, and can differ by 0.05 Å from its relaxed structure's.", "segregation_energy_on_the_site_nearest_the_fault's_middle_eV": {"r2SCAN": -1.139, "PBEsol": -1.025, "RPBE": -0.966}, "agreement": "The methods agree on the sign. They span 0.173, or 17% of their mean size.", "sites": [{"height_ang": 1.15, "segregation_energy_eV": {"r2SCAN": -1.139, "PBEsol": -1.025, "RPBE": -0.966}, "r2SCAN": {"without_the_guest": {"neighbours_ang": "2 Al at 2.535, 1 Al at 2.554, 2 Al at 2.563, 2 Al at 2.625, 1 Ir at 2.917, 4 Ir at 2.994, 1 Ir at 3.076", "bader_charge_e": -2.39}, "neighbours_ang": "1 Al at 2.517, 1 Al at 2.666, 2 Ir at 2.670, 1 Al at 2.671, 1 Al at 2.703, 1 Al at 2.708, 1 Al at 2.817, 1 Al at 2.822, 1 Ir at 2.960, 1 Ir at 2.982, 1 Ir at 3.158", "move_off_the_site_ang": 0.35, "bader_charge_e": -0.71, "segregation_on_the_coarser_mesh_eV": -1.209}}, {"height_ang": 3.26, "segregation_energy_eV": {"r2SCAN": -0.27, "PBEsol": -0.197, "RPBE": -0.18}, "r2SCAN": {"without_the_guest": {"neighbours_ang": "2 Al at 2.547, 2 Al at 2.590, 2 Al at 2.597, 2 Al at 2.670, 1 Ir at 2.917, 1 Ir at 2.967, 3 Ir at 2.994, 1 Ir at 3.076", "bader_charge_e": -2.28}, "neighbours_ang": "2 Al at 2.595, 1 Ir at 2.634, 2 Al at 2.649, 2 Al at 2.671, 1 Al at 2.771, 1 Al at 2.776, 1 Ir at 2.804, 1 Ir at 2.967, 1 Ir at 2.985", "move_off_the_site_ang": 0.32, "bader_charge_e": -0.65, "segregation_on_the_coarser_mesh_eV": -0.319}}, {"height_ang": 5.36, "segregation_energy_eV": {"r2SCAN": 0.029}, "r2SCAN": {"without_the_guest": {"neighbours_ang": "2 Al at 2.567, 4 Al at 2.593, 2 Al at 2.641, 1 Ir at 2.967, 1 Ir at 2.980, 4 Ir at 2.994", "bader_charge_e": -2.27}, "neighbours_ang": "2 Al at 2.596, 3 Al at 2.644, 1 Al at 2.648, 1 Al at 2.719, 1 Al at 2.724, 1 Ir at 2.766, 1 Ir at 2.818, 1 Ir at 2.956, 1 Ir at 2.973", "move_off_the_site_ang": 0.23, "bader_charge_e": -0.7, "segregation_on_the_coarser_mesh_eV": -0.02}}, {"height_ang": 9.58, "segregation_energy_eV": {"r2SCAN": 0.019}, "r2SCAN": {"without_the_guest": {"neighbours_ang": "4 Al at 2.590, 2 Al at 2.593, 2 Al at 2.604, 2 Ir at 2.986, 4 Ir at 2.993", "bader_charge_e": -2.31}, "neighbours_ang": "2 Al at 2.617, 2 Al at 2.627, 2 Al at 2.635, 2 Al at 2.656, 1 Ir at 2.938, 1 Ir at 2.959, 1 Ir at 2.972, 1 Ir at 2.977, 1 Ir at 3.053, 1 Ir at 3.080", "move_off_the_site_ang": 0.07, "bader_charge_e": -0.79, "segregation_on_the_coarser_mesh_eV": 0.013}}, {"height_ang": 11.69, "role": "the reference", "stands_at_eV": 0.0, "r2SCAN": {"without_the_guest": {"neighbours_ang": "8 Al at 2.594, 2 Ir at 2.987, 4 Ir at 2.993", "bader_charge_e": -2.31}, "neighbours_ang": "4 Al at 2.630, 4 Al at 2.635, 2 Ir at 2.977, 2 Ir at 3.007, 2 Ir at 3.013", "move_off_the_site_ang": 0.0, "bader_charge_e": -0.8}}], "relaxation_volume_at_the_reference_from_the_cell's_pressure_r2SCAN_ang3": 4.5, "clean_fault_r2SCAN": {"energy_mJ_per_m2": 576, "expansion_along_the_normal_ang": 0.19, "volume_for_each_site_ang3": 13.52}, "perfect_crystal_r2SCAN": {"space_group": "Pm-3m (221)", "unstrained_cell_to_which_the_indices_refer": {"a_ang": 2.994, "b_ang": 2.994, "c_ang": 2.994, "alpha": 90.0, "beta": 90.0, "gamma": 90.0}, "bulk_modulus_at_fixed_shape_and_sites_GPa": 250}, "structures_r2SCAN": {"about": "The atoms are those nearest the guest, in Å from it, with z along the fault's normal.", "cell_ang": [[0.0, 8.467, 0.0], [-8.981, 0.0, 0.0], [-1.497, 0.723, 23.471]], "at_a_height_of_1.15_ang": ["Ge 0.000 0.000 0.000", "Al 0.004 1.319 -2.143", "Al -1.575 -2.136 0.248", "Ir 1.505 -0.903 -2.012", "Ir -1.501 -0.905 -2.016", "Al 1.588 -2.134 0.248", "Al -1.513 2.225 0.259", "Al 1.528 2.221 0.257", "Al -1.497 0.022 2.387", "Al 1.512 0.023 2.383", "Ir -2.937 0.109 0.347", "Ir 2.960 0.109 0.346", "Ir 0.008 -2.061 2.393", "Ir 0.008 2.117 2.450", "Al 0.004 -3.003 -1.952", "Al -2.999 1.240 -1.952", "Al 3.008 1.240 -1.952", "Ir 0.009 -4.133 0.350", "Al 0.004 -0.815 -4.096", "Ir -1.498 3.321 -2.058", "Ir 1.505 3.320 -2.058", "Ir -2.985 -2.102 2.446", "Ir -2.984 2.118 2.442", "Ir 3.000 -2.101 2.445", "Ir 2.997 2.119 2.442", "Ir 0.007 -0.001 4.529", "Ir -1.509 1.294 -4.189", "Ir 1.517 1.296 -4.188", "Al -3.012 -3.005 -1.974", "Al 3.020 -3.005 -1.974"], "at_the_reference": ["Ge 0.000 0.000 0.000", "Al -1.513 -2.151 -0.001", "Al 1.513 2.151 0.001", "Al -1.513 2.151 0.001", "Al 1.513 -2.151 -0.001", "Al -1.513 -0.001 -2.157", "Al 1.513 0.001 2.157", "Al -1.514 0.000 2.157", "Al 1.514 0.000 -2.157", "Ir 2.977 -0.001 0.000", "Ir -2.977 0.001 0.000", "Ir 0.001 2.126 -2.127", "Ir -0.001 -2.126 2.127", "Ir 0.001 -2.131 -2.130", "Ir -0.001 2.131 2.130", "Ir 0.001 0.002 -4.231", "Ir -0.001 -0.002 4.231", "Ir 0.000 -4.234 0.000", "Ir -2.995 2.119 -2.117", "Ir 2.995 -2.119 2.117", "Ir -2.996 -2.118 2.117", "Ir 2.996 2.118 -2.117", "Ir 2.994 2.119 2.119", "Ir -2.994 -2.119 -2.119", "Ir -2.996 2.119 2.119", "Ir 2.996 -2.119 -2.119"]}, "run_times": ["r²SCAN relaxation of the perfect crystal, in the DFT code (2 atoms): 17 s on 8 vCPUs (AMD EPYC).", "a search of a boundary's structures on the learned potential PET-MAD (22 atoms): 32 s on 16 vCPUs (AMD EPYC).", "r²SCAN relaxation of a fault, with single points of it and of the perfect crystal, in the DFT code (22 atoms): 722 s on 16 vCPUs (AMD EPYC).", "a search of a guest's sites and forms on the learned potential PET-MAD (132 atoms): 51 s on 16 vCPUs (AMD EPYC).", "r²SCAN runs of the wide cell without a guest, in the DFT code, 2 runs (132 atoms): 633 to 1,190 s each on 16 vCPUs (Intel Xeon).", "r²SCAN relaxation and single point of a guest at one site, in the DFT code, 4 runs (132 atoms): 1,517 to 1,680 s each on 32 vCPUs (AMD EPYC 9755).", "r²SCAN relaxation and single point of a guest at one site, in the DFT code (132 atoms): 2,228 s on 16 vCPUs (AMD EPYC 9755).", "PBEsol search for the perfect crystal's volume, in the DFT code (2 atoms): 5 s on 8 vCPUs (AMD EPYC).", "PBEsol single points on r²SCAN's structures, in the DFT code, 3 runs (132 atoms): 420 to 1,234 s each on 16 vCPUs (AMD EPYC, AMD EPYC 9755, Intel Xeon).", "RPBE search for the perfect crystal's volume, in the DFT code (2 atoms): 6 s on 8 vCPUs (AMD EPYC).", "RPBE single points on r²SCAN's structures, in the DFT code, 3 runs (132 atoms): 739 to 1,381 s each on 16 vCPUs (Intel Xeon, Intel Xeon 6975P-C)."]}